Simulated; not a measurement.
{"material": "Fm-3m Co(110) on Pnnm PtO₂(010)", "family": "metals on semiconductors and insulators", "design": {"substrate": "PtO2", "film": "Co Fm-3m", "fit": 1}, "method": "One abrupt interface between two stoichiometric slabs in vacuum, at 0 K, with the film strained to the substrate. Indices are on the axes of each space group's standard setting. Each crystal was relaxed beforehand in r²SCAN+rVV10 in VASP. The learned potential PET-MAD ranked its faces and endings, and with D3 chose the arrangement, and but for magnetic metals and some other magnets set the film's thinning and inner displacements and each slab's far face, which DFT holds as they are. r²SCAN+rVV10 in our DFT code (PAW, 480 eV, dipole correction) relaxed up to 6 Å on each side of the interface, and the same atoms of each slab alone, for up to three pairs of endings. The values are those of the pair with the highest work of separation less the cost of its two cuts, which is the potential's less what the bare slabs gain in DFT. Band edges are those of the unstrained bulk crystals in HSE06, plus any spin–orbit shift from r²SCAN in VASP, lined up by the atoms' potentials in each slab's middle, and followed to the interface along any field there.", "check_against_measurements": {"summary": "The barriers were compared with published measurements on 249 pairs, whatever face was measured and with a pair's two barriers related by its measured gap, and were 0.45 eV off for electrons and 0.53 for holes (root mean square), with the largest misses on wide gaps. Their differences between two substrates under one metal beat predicting none, though for electrons only narrowly without the gaps of over 5 eV, but those between two metals on one substrate didn't: they were 0.44 eV off against 0.38, though 70% of those measured at 0.2 eV or more had the right sign. The works were compared with those of 62 pairs, mostly from liquid drops on ceramics or glass and then raised by 28% (the median by which the solid metals' calculated surface energies exceed their liquids' measured surface tensions), and were 0.76 J/m² too high on average, most of all on nitrides, SiC and diamond, and their differences were worse than predicting none (1.04 against 0.54 J/m²). The dipole is unchecked. Where two metals' barriers were calculated to differ by 0.65 eV or more, the measured difference was typically a third of that, so a ranking of metals is the calculation's, and may not hold in real contacts. The 25 electron barriers that were calculated at 0.6 eV or less, with 1.5 eV or more for holes, were 0.5 eV too low on average. About a fifth of the library was added after this comparison: most of its magnets, ordered alloys and semimetals, every crystal of over 24 atoms, and those with Pr, Nd or a noble gas. Eleven electron barriers with those metals, seven of them Cr's, were then 0.77 eV off, or 0.43 without Cr on BN, which was 2.2 eV too low. Three more were stopped unfinished.", "properties": {"electron barrier": {"bar": "missed, with an error in a change of substrate of 0.63 eV, against a bar of 0.40 and 1.31 for predicting no change", "least_change_taken_as_resolved": "0.65 eV"}, "hole barrier": {"bar": "missed, with an error in a change of substrate of 0.80 eV, against a bar of 0.40 and 1.71 for predicting no change", "least_change_taken_as_resolved": "0.8 eV"}}, "failed": {"a barrier's change between two metals on one substrate": "an error of 0.44 eV, against a bar of 0.40 and 0.38 for predicting no change", "work of separation": "an error in a change of 1.04 J/m², against a bar of 0.45 and 0.54 for predicting no change"}}, "known_limit": "Against measurements of liquid metals on crystals with a gap, this method's works of separation did worse than predicting no change. They are those of ideal, clean faces, and can be many times the measured ones, above all on diamond, SiC and nitrides.", "warnings": ["Nothing tests how far the two crystals would react in time, or whether this interface could be grown. Other faces, endings or oxygen contents can give very different values."], "caution": "Some of these results are doubtful; see the notes after them.", "substrate": {"formula": "PtO2", "space_group": "Pnnm", "lattice_lengths_A": [4.501, 4.525, 3.154], "face": "(010)", "cells_in_the_ending": 1, "outer_planes_before_relaxing": "O, Pt at 1.1 Å, O₂ at 2.2 Å (the cut goes through a plane of O₂, and leaves it partly filled, with O)", "on_the_relaxed_bare_face": "each element's outermost atom lies at a depth of 0.0 Å for O and 1.1 Å for Pt", "hse06_gap_eV": 2.11, "r2scan_rvv10_gap_without_spin_orbit_coupling_eV": 0.87, "spin_orbit_coupling_included": true, "bare_ionisation_energy_eV": 8.48, "bare_electron_affinity_eV": 6.37}, "film": {"formula": "Co", "space_group": "Fm-3m", "lattice_lengths_A": [3.502, 3.502, 3.502], "face": "(110)", "cells_in_the_ending": 1, "outer_planes_before_relaxing": "Co, Co at 1.2 Å, Co at 2.5 Å", "note": "The lattice lengths are the unstrained crystal's, and the bare levels the strained film's.", "bare_work_function_eV": 4.5}, "fit": "3 cells of Co(110) on 2 of PtO₂(010), with [1-1-2] along [100], in 28.4 Å² and 90 atoms; the film is strained by +4.9% and +4.0% in the plane and −4.9% along its normal", "values": {"electron_barrier_eV": 1.02, "hole_barrier_eV": 1.09, "work_of_separation_J_per_m2": 3.4, "shortest_distance_across_A": 1.84, "interface_dipole_eV": -2.89}, "standard_errors": {}, "definitions": {"electron_barrier_eV": "The substrate's conduction edge less the Fermi level.", "hole_barrier_eV": "The Fermi level less the substrate's valence edge.", "work_of_separation_J_per_m2": "The energy to part the interface into two relaxed slabs, with the film still strained.", "shortest_distance_across_A": "The shortest distance between an atom of the substrate and one of the film.", "interface_dipole_eV": "How far joining raises the film's levels against the substrate's, from where a common vacuum level puts them."}, "search": ["the learned potential PET-MAD, with D3's dispersion, relaxed 32 placings, and has a work of separation of 3.27 J/m² for this one", "PtO₂ ends, before relaxing and in one cell of its face, in O, Pt at 1.1 Å, O₂ at 2.2 Å (the cut goes through a plane of O₂, and leaves it partly filled, with O)", "the potential has no spin, and was given Ni in place of Co", "in the search, ferromagnetic Co kept its bulk's structure throughout"], "other_endings": [], "bonding": "shortest distance across 1.84 Å (Co–O, the film's atom first); contacts within 1.17 times their covalent radii and 0.7 Å of both atoms' shortest: Co–O 14.1 per nm² at 1.84–2.06 Å, Co–Pt 3.5 per nm² at 2.51 Å", "structure": {"cell_A": [[0.0, 4.501, 0.0], [-6.309, 0.0, 0.0], [0.0, 0.0, 48.0]], "symbols": "O Pt O O Pt O O Pt O O Pt O O Pt O O Pt O O Pt O O Pt O O Pt O O Pt O O Pt O O Pt O O Pt O O Pt O O Pt O O Pt O O Pt O O Pt O O Pt O O Pt O Co Co Co Co Co Co Co Co Co Co Co Co Co Co Co Co Co Co Co Co Co Co Co Co Co Co Co Co Co Co", "substrate_atoms": 60, "positions_from_the_learned_potential_A": [[-3.16, 2.66, 6.95], [-1.58, 2.21, 8.04], [-3.16, 1.61, 9.12], [-1.58, 3.91, 9.09], [-3.16, 0.0, 10.25], [-1.58, 0.63, 11.34], [-3.15, 2.89, 11.42], [-1.58, 2.25, 12.5], [-3.15, 1.62, 13.58], [-1.58, 3.87, 13.68], [-3.15, 0.0, 14.76], [-1.58, 0.63, 15.85], [-3.15, 2.88, 15.94], [-1.58, 2.25, 17.03], [-3.15, 1.62, 18.11], [-1.58, 3.87, 18.2], [-3.15, 0.0, 19.29], [-1.58, 0.63, 20.37], [-3.15, 2.88, 20.47], [-1.58, 2.25, 21.55], [-3.15, 1.62, 22.63], [-1.58, 3.87, 22.73], [-3.15, 0.01, 23.8], [-1.57, 0.66, 24.88], [-3.14, 2.92, 24.99], [-1.57, 2.27, 26.08], [-3.15, 1.51, 27.02], [-1.55, 3.62, 27.58], [-3.17, 4.42, 28.41], [-2.1, 1.28, 29.42], [-0.0, 2.66, 6.95], [-4.73, 2.21, 8.04], [-0.0, 1.61, 9.12], [-4.73, 3.91, 9.09], [-0.0, 0.0, 10.25], [-4.73, 0.63, 11.34], [-0.0, 2.89, 11.42], [-4.73, 2.25, 12.5], [0.0, 1.62, 13.58], [-4.73, 3.87, 13.68], [0.0, 0.0, 14.76], [-4.73, 0.63, 15.85], [0.0, 2.88, 15.94], [-4.73, 2.25, 17.03], [0.0, 1.62, 18.11], [-4.73, 3.87, 18.2], [0.0, 0.0, 19.29], [-4.73, 0.63, 20.37], [0.0, 2.88, 20.47], [-4.73, 2.25, 21.55], [0.0, 1.62, 22.63], [-4.73, 3.87, 22.73], [-0.0, 0.01, 23.8], [-4.73, 0.64, 24.85], [-6.31, 2.94, 25.01], [-4.72, 2.22, 26.03], [-6.31, 1.55, 27.06], [-4.66, 3.71, 27.26], [-6.26, 4.45, 28.38], [-4.72, 0.85, 29.23], [-0.71, 3.31, 41.05], [-0.71, 1.05, 39.87], [-0.71, 3.31, 38.69], [-0.71, 1.05, 37.52], [-0.71, 3.31, 36.34], [-0.71, 1.05, 35.16], [-0.71, 3.31, 33.98], [-0.71, 1.05, 32.81], [-0.71, 3.31, 31.63], [-0.71, 1.05, 30.45], [-2.82, 0.3, 41.05], [-2.82, 2.56, 39.87], [-2.82, 0.3, 38.69], [-2.82, 2.56, 37.52], [-2.82, 0.3, 36.34], [-2.82, 2.56, 35.16], [-2.82, 0.3, 33.98], [-2.82, 2.56, 32.81], [-2.82, 0.3, 31.63], [-2.82, 2.56, 30.45], [-4.92, 1.8, 41.05], [-4.92, 4.06, 39.87], [-4.92, 1.8, 38.69], [-4.92, 4.06, 37.52], [-4.92, 1.8, 36.34], [-4.92, 4.06, 35.16], [-4.92, 1.8, 33.98], [-4.92, 4.06, 32.81], [-4.92, 1.8, 31.63], [-4.92, 4.06, 30.45]], "relaxed_positions_A": [[-3.16, 2.66, 6.95], [-1.58, 2.21, 8.04], [-3.16, 1.61, 9.12], [-1.58, 3.91, 9.09], [-3.16, 0.0, 10.25], [-1.58, 0.63, 11.34], [-3.15, 2.89, 11.42], [-1.58, 2.25, 12.5], [-3.15, 1.62, 13.58], [-1.58, 3.87, 13.68], [-3.15, 0.0, 14.76], [-1.58, 0.63, 15.85], [-3.15, 2.88, 15.94], [-1.58, 2.25, 17.03], [-3.15, 1.62, 18.11], [-1.58, 3.87, 18.2], [-3.15, 0.0, 19.29], [-1.58, 0.63, 20.37], [-3.15, 2.88, 20.47], [-1.58, 2.25, 21.55], [-3.15, 1.62, 22.63], [-1.58, 3.87, 22.73], [-3.15, -0.0, 23.8], [-1.57, 0.64, 24.9], [-3.15, 2.89, 24.97], [-1.59, 2.27, 26.08], [-3.16, 1.59, 27.08], [-1.62, 3.64, 27.55], [-3.26, 4.42, 28.42], [-2.25, 1.08, 29.73], [-0.0, 2.66, 6.95], [-4.73, 2.21, 8.04], [-0.0, 1.61, 9.12], [-4.73, 3.91, 9.09], [-0.0, 0.0, 10.25], [-4.73, 0.63, 11.34], [-0.0, 2.89, 11.42], [-4.73, 2.25, 12.5], [0.0, 1.62, 13.58], [-4.73, 3.87, 13.68], [0.0, 0.0, 14.76], [-4.73, 0.63, 15.85], [0.0, 2.88, 15.94], [-4.73, 2.25, 17.03], [0.0, 1.62, 18.11], [-4.73, 3.87, 18.2], [0.0, 0.0, 19.29], [-4.73, 0.63, 20.37], [0.0, 2.88, 20.47], [-4.73, 2.25, 21.55], [0.0, 1.62, 22.63], [-4.73, 3.87, 22.73], [-0.0, 0.0, 23.8], [-4.73, 0.63, 24.86], [-6.32, 2.91, 25.0], [-4.72, 2.24, 26.03], [-6.31, 1.62, 27.12], [-4.67, 3.81, 27.17], [-6.33, 4.45, 28.36], [-4.78, 0.92, 29.22], [-0.64, 3.35, 41.17], [-0.64, 1.1, 39.99], [-0.64, 3.35, 38.81], [-0.64, 1.1, 37.63], [-0.64, 3.35, 36.46], [-0.63, 1.09, 35.24], [-0.62, 3.33, 34.02], [-0.62, 1.08, 32.86], [-0.6, 3.33, 31.61], [-0.6, 1.04, 30.54], [-2.74, 0.35, 41.17], [-2.74, 2.6, 39.99], [-2.74, 0.35, 38.81], [-2.74, 2.6, 37.63], [-2.74, 0.35, 36.46], [-2.73, 2.6, 35.21], [-2.72, 0.35, 34.0], [-2.71, 2.6, 32.77], [-2.71, 0.31, 31.57], [-2.96, 2.7, 30.36], [-4.84, 1.85, 41.17], [-4.84, 4.1, 39.99], [-4.84, 1.85, 38.81], [-4.84, 4.1, 37.63], [-4.84, 1.85, 36.46], [-4.84, 4.09, 35.24], [-4.82, 1.84, 34.02], [-4.8, 4.09, 32.84], [-4.85, 1.83, 31.63], [-4.9, 4.08, 30.52]], "largest_force_eV_per_A": 0.058}, "notes_on_the_results": {"warnings": ["Alone, the slab of PtO₂ has states deep in its gap, as a face that isn't fully reconstructed does. Its bare levels, the dipole and the work may therefore be far from a real surface's, and so may the line-up where the crystals hardly bond.", "The crystals have begun to react or mix, and the values include that. These atoms have lost at least half of their shortest bonds to their own crystal, and are bonded to the other: 1 O of PtO₂ (from Pt to Co)."]}, "run_times": ["structure search with the learned potential PET-MAD and D3 (90 atoms): 188 s on 16 vCPUs (AMD EPYC).", "r²SCAN+rVV10 potentials and edges of a bulk crystal in our DFT code (6 atoms): 5 s on 16 vCPUs (AMD EPYC).", "HSE06 band edges of a bulk crystal in our DFT code (6 atoms): 6 s on 16 vCPUs (AMD EPYC).", "r²SCAN+rVV10 relaxation of a slab in our DFT code, 4 runs (30 to 90 atoms): 101 to 3,696 s each on 16 vCPUs (AMD EPYC, Intel Xeon).", "r²SCAN+rVV10 single point of a slab in our DFT code (90 atoms): 1,223 s on 60 vCPUs (Intel Xeon).", "r²SCAN+rVV10 single point of a slab in our DFT code, 2 runs (30 to 60 atoms): 52 to 88 s each on 16 vCPUs (AMD EPYC)."]}